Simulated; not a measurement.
{"formula": "CsRhF6", "space_group": "R-3", "property": "orbital make-up of the electronic states", "method": {"name": "r²SCAN, with Löwdin's projections of the states", "program": "our DFT code", "known_error": "In our tests on 61 crystals, our DFT code and VASP agreed within 0.05 eV on a centre and 1 point on a share nine times in ten, but another choice of orbitals often changes a share by 10 to 60% of itself, and typically moves a centre by 0.1 eV, or by 0.3 for an early metal's d and 0.7 for a metal's p."}, "notes": ["Our DFT code projects the states on free atoms' orbitals, made orthogonal by Löwdin's method, and our own script averages over energy, so counts and shares are approximate.", "A shell's centre is the mean energy of the middle 80% of its filled states, over all its element's atoms, and its marks are the means around their 10% and 90% points. Its count includes its share of the bonds, so a formally empty shell has one too.", "What a shell has below the lowest energy that is counted, as in the 2s bands of N, O and F, is left out, so its count can be short.", "Energies are from the valence-band top, and states are counted down to −12 eV, or −17 for Cs 5p. A shell may have gaps between its marks, so its centre is a mean and needn't be a level. Weight in a distant band can pull a mark far out, and the centre too.", "The shares of the highest filled and the lowest empty state are means over any states that are degenerate with them. Those within 0.3 eV can differ, since a flatter band nearby can outweigh that state.", "The rest of the states lies in shells that aren't named, such as most elements' outer s, or in no orbital, as between the atoms. Most metals' empty p shells aren't projected on, so their neighbours' counts and shares take in part of that weight.", "The empty d shell of Cs isn't projected on, so the other atoms' shares take in part of that weight.", "These states are calculated without spin–orbit coupling, which would split Cs 5p.", "The remaining notes are on the crystal's structure and ground state.", "r²SCAN can choose the wrong magnetic order, or give one to a crystal that really has none."], "caution": "The crystal's structure or ground state is in some doubt; see the notes after the results.", "values": {"filled_shells": {"Cs 5p": {"electrons_per_atom": 6.0, "centre_eV": -5.09, "lower_mark_eV": -5.8, "upper_mark_eV": -3.9}, "Rh 4d": {"electrons_per_atom": 6.3, "centre_eV": -4.72, "lower_mark_eV": -6.8, "upper_mark_eV": -0.5}, "F 2p": {"electrons_per_atom": 5.5, "centre_eV": -3.29, "lower_mark_eV": -5.9, "upper_mark_eV": -1.8}}, "shares_within_0.3_eV_of_the_valence_band_top_percent": {"Rh 4d": 52, "F 2p": 46, "the rest": 2}, "shares_within_0.3_eV_of_the_conduction_band_bottom_percent": {"Rh 4d": 57, "F 2p": 41, "the rest": 2}, "shares_of_the_highest_filled_state_percent": {"Rh 4d": 51, "F 2p": 47, "the rest": 2}, "shares_of_the_lowest_empty_state_percent": {"Rh 4d": 58, "F 2p": 40, "the rest": 2}}, "structure": {"cell": {"a": 7.808, "c": 7.922}, "sites": [["Cs", "3a", 0, 0, 0], ["Rh", "3b", 0, 0, 0.5], ["F", "18f", 0.0466, 0.2144, 0.6364]], "relaxed_in": "r²SCAN", "starting_structure": "a guess, made by putting other elements into another crystal's structure, and relaxing or resizing it with learned potentials"}, "ground_state": {"method": "r²SCAN", "program": "our DFT code", "energy_above_hull_meV_per_atom": 0, "magnetic_order": "antiferromagnetic"}, "notes_on_the_results": {"notes": ["The highest energy at which Cs 5p holds most of the states is −4.39 eV, and the next band begins 0.20 eV above that.", "The remaining notes are on the crystal's structure and ground state.", "The pattern of the opposed spins is in doubt, since the order that was lowest in rougher runs seems to lack a change of structure by which the ground state gained.", "In its magnetic order, a distortion strains the crystal by up to 1.4% and shifts atoms by up to 0.05 Å, which is averaged out in the structure that is given.", "Without a U, the gap in r²SCAN of a compound with moments on an open d shell can be several times too narrow.", "The ground state leaves out spin–orbit coupling, which is strong on Rh, and can change or remove the moments, and with them the order and any gap."]}, "run_times": {"this_property": ["Our DFT code, r²SCAN single point with density of states (16 atoms, 120 k-points, 616-point k-mesh for the density of states, spin-polarised): 85 s on 16 vCPUs (Intel Xeon)."]}}